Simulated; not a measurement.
{"series": "Slip in hcp Ru", "what_changes": "the fault or slip", "about": "These values are gathered from the members' own records, and the series may have further members that aren't given here. A pair of members is compared in the methods that have both. The methods disagree on it if two put it in opposite orders, each by more than any stated margin, and it's otherwise too close to tell if one is within that margin. Signs are counted likewise. A percentage is null where the mean size is within the margin. Agreement between methods doesn't show that they're right.", "quantities": [{"quantity": "the highest energy on the straight path, in mJ/m²", "methods_and_checks": ["r²SCAN relaxed a member in the DFT code, with plane waves and PAW, and any other functional is a single point on that structure, scaled to its own volume but for HSE06 and TASK. The energy of slip hasn't been checked against measurements."], "members": [{"member": "slip by 1/3[-1 -1 2 3] on (1 1 -2 2)", "r2SCAN": 2467.0, "PBEsol": 2644.0, "RPBE": 2259.0, "LDA": 2713.0}, {"member": "slip by 1/3[-1 2 -1 0] on (1 0 -1 0)", "r2SCAN": 1213.0, "PBEsol": 1260.0, "RPBE": 1096.0, "LDA": 1304.0}, {"member": "slip by 1/3[-1 2 -1 0] on (1 0 -1 1)", "r2SCAN": 1709.0, "PBEsol": 1805.0, "RPBE": 1558.0, "LDA": 1847.0}, {"member": "slip by 1/3[1 -1 0 0] on (0 0 0 1)", "r2SCAN": 1026.0, "PBEsol": 1048.0, "RPBE": 916.0, "LDA": 1086.0}, {"member": "slip by 1/3[2 -1 -1 0] on (0 0 0 1)", "r2SCAN": 1547.0, "PBEsol": 1613.0, "RPBE": 1398.0, "LDA": 1662.0}], "agreement": {"margin": 5.0, "all methods": {"on_each_member's_sign": {"agree": 5, "disagree": 0}, "on_each_pair's_order": {"agree": 10, "disagree": 0}}, "PBEsol against r2SCAN": {"on_each_member's_sign": {"agree": 5, "disagree": 0}, "on_each_pair's_order": {"agree": 10, "disagree": 0}, "mean_difference": 81.6, "mean_absolute_difference_as_percent_of_the_mean_size": 5.1, "mean_absolute_difference_in_changes_between_members_as_percent_of_their_mean_size": 10.6}, "RPBE against r2SCAN": {"on_each_member's_sign": {"agree": 5, "disagree": 0}, "on_each_pair's_order": {"agree": 10, "disagree": 0}, "mean_difference": -147.0, "mean_absolute_difference_as_percent_of_the_mean_size": 9.2, "mean_absolute_difference_in_changes_between_members_as_percent_of_their_mean_size": 6.8}, "LDA against r2SCAN": {"on_each_member's_sign": {"agree": 5, "disagree": 0}, "on_each_pair's_order": {"agree": 10, "disagree": 0}, "mean_difference": 130.0, "mean_absolute_difference_as_percent_of_the_mean_size": 8.2, "mean_absolute_difference_in_changes_between_members_as_percent_of_their_mean_size": 12.4}}}, {"quantity": "the highest energy on the path that relaxes sideways, in mJ/m²", "methods_and_checks": ["r²SCAN relaxed a member in the DFT code, with plane waves and PAW, and any other functional is a single point on that structure, scaled to its own volume but for HSE06 and TASK. The energy of slip hasn't been checked against measurements."], "members": [{"member": "slip by 1/3[-1 -1 2 3] on (1 1 -2 2)", "r2SCAN": 2232.0, "PBEsol": 2375.0, "RPBE": 2045.0, "LDA": 2433.0}, {"member": "slip by 1/3[-1 2 -1 0] on (1 0 -1 0)", "r2SCAN": 1177.0, "PBEsol": 1235.0, "RPBE": 1068.0, "LDA": 1272.0}, {"member": "slip by 1/3[-1 2 -1 0] on (1 0 -1 1)", "r2SCAN": 1529.0, "PBEsol": 1631.0, "RPBE": 1401.0, "LDA": 1672.0}, {"member": "slip by 1/3[2 -1 -1 0] on (0 0 0 1)", "r2SCAN": 1013.0, "PBEsol": 1033.0, "RPBE": 904.0, "LDA": 1070.0}], "agreement": {"margin": 5.0, "all methods": {"on_each_member's_sign": {"agree": 4, "disagree": 0}, "on_each_pair's_order": {"agree": 6, "disagree": 0}}, "PBEsol against r2SCAN": {"on_each_member's_sign": {"agree": 4, "disagree": 0}, "on_each_pair's_order": {"agree": 6, "disagree": 0}, "mean_difference": 80.8, "mean_absolute_difference_as_percent_of_the_mean_size": 5.4, "mean_absolute_difference_in_changes_between_members_as_percent_of_their_mean_size": 10.3}, "RPBE against r2SCAN": {"on_each_member's_sign": {"agree": 4, "disagree": 0}, "on_each_pair's_order": {"agree": 6, "disagree": 0}, "mean_difference": -133.0, "mean_absolute_difference_as_percent_of_the_mean_size": 9.0, "mean_absolute_difference_in_changes_between_members_as_percent_of_their_mean_size": 6.3}, "LDA against r2SCAN": {"on_each_member's_sign": {"agree": 4, "disagree": 0}, "on_each_pair's_order": {"agree": 6, "disagree": 0}, "mean_difference": 124.0, "mean_absolute_difference_as_percent_of_the_mean_size": 8.3, "mean_absolute_difference_in_changes_between_members_as_percent_of_their_mean_size": 12.0}}}]}